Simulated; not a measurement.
{"formula": "Au3ScO6", "space_group": "P-1", "property": "elastic stiffness", "method": {"name": "r²SCAN, from the stresses under strains of about 1% with the atoms relaxed, at 0 K", "program": "dft", "known_error": "In our tests of r²SCAN on semiconductors and insulators without moments, the bulk modulus was typically 6% from the measured one (167 crystals), and the shear modulus 4%, mostly too high (57)."}, "notes": ["The constants are the independent ones, in Voigt's notation, with x along a and y in the plane of a and b.", "The first three moduli are a polycrystal's, as Hill's means of Reuss's and Voigt's bounds, and they give the sound speeds and the Debye temperature. The hydrostatic bulk modulus is a single crystal's, in the limit of zero pressure. The minimum conductivity is Cahill's estimate of what vibrations alone would carry in the same solid fully disordered, at high temperature, and isn't the crystal's.", "An elastically stable crystal can still have unstable vibrations.", "The values leave out spin–orbit coupling.", "The remaining notes are on the crystal's structure and ground state.", "In our tests on compounds of Rh, Ir, Pd, Pt or Au with oxygen or a halogen, the gap in r²SCAN was typically 30 to 50% narrower than HSE06's, which may itself be too wide."], "caution": "Some of these results are doubtful; see the notes after them.", "structure": {"cell": {"a": 4.367, "b": 5.727, "c": 5.832, "alpha": 67.9, "beta": 87.1, "gamma": 90.82}, "sites": [["Au", "1a", 0, 0, 0], ["Au", "1e", 0.5, 0.5, 0], ["Au", "1f", 0.5, 0, 0.5], ["Sc", "1g", 0, 0.5, 0.5], ["O", "2i", 0.1793, 0.1435, 0.6517], ["O", "2i", 0.2393, 0.6884, 0.154], ["O", "2i", 0.3172, 0.6549, 0.6745]], "relaxed_in": "r²SCAN", "starting_structure": "a guess, made by putting other elements into another crystal's structure, and relaxing or resizing it with learned potentials"}, "values": {"bulk_modulus_GPa": 119, "shear_modulus_GPa": 39.3, "young_modulus_GPa": 106, "poisson_ratio": 0.35, "elastically_stable": true, "elastic_constants_GPa": {"C11": 140, "C12": 130, "C13": 118, "C22": 218, "C23": 115, "C33": 253, "C44": 55.7, "C55": 40.6, "C66": 108, "C14": 13.6, "C15": -4.1, "C16": -52.1, "C24": -17.1, "C25": 9.9, "C26": -70.8, "C34": -11.0, "C35": 6.0, "C36": -30.2, "C45": -28.9, "C46": -14.7, "C56": 39.1}, "density_g_per_cm3": 9.01, "hydrostatic_bulk_modulus_GPa": 88.5, "bulk_modulus_bounds_GPa": [88.5, 148], "shear_modulus_bounds_GPa": [21.2, 57.5], "universal_anisotropy_index": 9.2, "bulk_over_shear_modulus": 3.01, "young_moduli_along_x_y_z_GPa": [37.8, 67.4, 140], "linear_compressibilities_along_x_y_z_per_TPa": [7.87, 3.41, 0.04], "longitudinal_sound_speed_km_per_s": 4.36, "transverse_sound_speed_km_per_s": 2.09, "mean_sound_speed_km_per_s": 2.35, "debye_temperature_K": 294, "minimum_lattice_thermal_conductivity_W_per_m_K": 0.84}, "ground_state": {"method": "r²SCAN", "program": "dft", "energy_above_hull_meV_per_atom": 0, "magnetic_order": "none"}, "notes_on_the_results": {"notes": ["The crystal is so anisotropic that its polycrystal's moduli are only a rough guide."]}, "run_times": {"this_property": ["r²SCAN relaxation in a fixed cell for the elastic constants, 13 runs (10 atoms, 140 k-points): from 8 s (1 step) to 17 s (4 steps) on 16 vCPUs (AMD EPYC), summing to 2.7 min."]}}